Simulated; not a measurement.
{"formula": "Ca2RuF8", "space_group": "C2/m", "property": "orbital make-up of the electronic states", "method": {"name": "r²SCAN, with Löwdin's projections of the states", "program": "our DFT code", "known_error": "In our tests on 61 crystals, our DFT code and VASP agreed within 0.05 eV on a centre and 1 point on a share nine times in ten, but another choice of orbitals often changes a share by 10 to 60% of itself, and typically moves a centre by 0.1 eV, or by 0.3 for an early metal's d and 0.7 for a metal's p."}, "notes": ["Our DFT code projects the states on free atoms' orbitals, made orthogonal by Löwdin's method, and our own script averages over energy, so counts and shares are approximate.", "A shell's centre is the mean energy of the middle 80% of its filled states, over all its element's atoms, and its marks are the means around their 10% and 90% points. Its count includes its share of the bonds, so a formally empty shell has one too.", "What a shell has below the lowest energy that is counted, as in the 2s bands of N, O and F, is left out, so its count can be short.", "Energies are from the valence-band top, and states are counted down to −12 eV. A shell may have gaps between its marks, so its centre is a mean and needn't be a level. Weight in a distant band can pull a mark far out, and the centre too.", "The shares of the highest filled and the lowest empty state are means over any states that are degenerate with them. Those within 0.3 eV can differ, since a flatter band nearby can outweigh that state.", "The rest of the states lies in shells that aren't named, such as most elements' outer s, or in no orbital, as between the atoms. Most metals' empty p shells aren't projected on, so their neighbours' counts and shares take in part of that weight.", "The empty d shell of Ca is projected on for the shares, and not for the counts.", "The d shell of Ca is wide enough to take in part of the neighbours' states, so its weight in the filled states can be too high.", "The remaining notes are on the crystal's structure and ground state.", "r²SCAN can choose the wrong magnetic order, or give one to a crystal that really has none."], "caution": "The crystal's structure or ground state is in some doubt; see the notes after the results.", "values": {"filled_shells": {"Ru 4d": {"electrons_per_atom": 5.6, "centre_eV": -3.79, "lower_mark_eV": -7.2, "upper_mark_eV": -0.2}, "F 2p": {"electrons_per_atom": 5.6, "centre_eV": -4.14, "lower_mark_eV": -6.4, "upper_mark_eV": -2.4}}, "shares_within_0.3_eV_of_the_valence_band_top_percent": {"Ru 4d": 75, "F 2p": 23, "Ca 3d": 1, "the rest": 2}, "shares_within_0.3_eV_of_the_conduction_band_bottom_percent": {"Ru 4d": 74, "F 2p": 23, "Ca 3d": 1, "the rest": 2}, "shares_of_the_highest_filled_state_percent": {"Ru 4d": 74, "F 2p": 24, "Ca 3d": 1, "the rest": 1}, "shares_of_the_lowest_empty_state_percent": {"Ru 4d": 74, "F 2p": 23, "Ca 3d": 1, "the rest": 2}}, "structure": {"cell": {"a": 9.609, "b": 7.253, "c": 4.519, "beta": 109.64}, "sites": [["Ca", "4i", 0.3435, 0, 0.6399], ["Ru", "2a", 0, 0, 0], ["F", "4i", 0.1213, 0, 0.7551], ["F", "4i", 0.4095, 0, 0.1909], ["F", "8j", 0.1356, 0.182, 0.2662]], "relaxed_in": "r²SCAN", "starting_structure": "a guess, made by putting other elements into another crystal's structure, and relaxing or resizing it with learned potentials"}, "ground_state": {"method": "r²SCAN", "program": "our DFT code", "energy_above_hull_meV_per_atom": 0, "magnetic_order": "antiferromagnetic"}, "notes_on_the_results": {"notes": ["The remaining notes are on the crystal's structure and ground state.", "Without a U, the gap in r²SCAN of a compound with moments on an open d shell can be several times too narrow.", "The ground state leaves out spin–orbit coupling, which is strong on Ru, and can change or remove the moments, and with them the order and any gap."]}, "run_times": {"this_property": ["Our DFT code, r²SCAN single point with density of states, 2 runs (22 atoms, 5×5×5 k-mesh, 10×10×10 k-mesh for the density of states, spin-polarised): 66 to 72 s each on 16 vCPUs (AMD EPYC).", "Of these, the runs added for the analysis of the shells (methods run: r²SCAN) used 18 vCPU-minutes.", "Of these, the runs added for the analysis of the band edges (methods run: r²SCAN) used 19 vCPU-minutes.", "A calculation may also rest on runs that weren't added for it."]}}